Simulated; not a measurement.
{"property": "segregation of a dopant, solute or vacancy to a planar fault", "host": "Ru", "host_structure": "hcp", "fault": "coherent twin boundary on (1 0 -1 1)", "guest": "Ta on a site of Ru", "series": ["Guests on sites of Ru at the coherent twin boundary on (1 0 -1 1) in hcp Ru"], "definition": "A segregation energy is that of the cell with the guest at a site, less that with it at the reference, 8.4 Å from the fault's middle. A negative one means that the fault binds the guest. The crystal is mirrored across the boundary.", "method": "r²SCAN, with plane waves and PAW, in a fixed periodic cell of 252 sites, in which the faults lie 19 Å apart and the guest 9.7 Å from its images. The learned potential PET-MAD, which knows no charge, relaxed 15 starts, with the guest or its neighbours pushed off each site. r²SCAN relaxed every atom, from each ideal site, keeping each start's symmetry. The plane waves faded out smoothly about a cutoff of 450 eV, with Gaussian smearing of 0.2 eV, and energies are taken to zero width. It was relaxed on 4×3×1 k-points, and its energy is on 7×6×1 (generalised). The DFT code's search for lower electronic states ran on each final structure, on the coarser mesh, and included magnetic ones. PBEsol and RPBE repeated the main sites as single points on r²SCAN's structures, at 360 and 360 eV. The structures were scaled by 0.996 for PBEsol and 1.011 for RPBE, which brings the pure host to that functional's own volume. There is no spin–orbit coupling, and no vibration or temperature. Neighbours are listed out to 3.22 Å, or to 1.22 times the nearest one's distance if that is more.", "known_errors": "These segregation energies haven't been checked against measurements. Wider or longer cells, or denser k-meshes, moved the energies of ten substitutional solutes in nonmagnetic elemental metals by 0.005 eV (5%) on average, and at most by 0.02. Larger cells weren't tried in compounds. A search with three times the starts and no symmetry changed one of 13 cases drawn at random, none of them an interstitial, by over 0.01 eV. That was Ni in TiN, by 0.06, which can leave its site in several directions. A metal's expansion is an estimate, corrected by the finer mesh's stress and a guessed stiffness, and can differ by 0.05 Å from its relaxed structure's.", "doubts": ["Some of these results are doubtful; see the notes after them."], "segregation_energy_on_the_tighter_site_in_the_fault's_middle_plane_eV": {"r2SCAN": 0.194, "PBEsol": 0.21, "RPBE": 0.193}, "agreement": "The methods agree on the sign. They span 0.017, or 9% of their mean size.", "lowest_site_near_the_fault": {"height_ang": 0.0, "segregation_energy_eV": {"r2SCAN": -0.364, "PBEsol": -0.389, "RPBE": -0.344}}, "sites": [{"height_ang": 0.0, "segregation_energy_eV": {"r2SCAN": 0.194, "PBEsol": 0.21, "RPBE": 0.193}, "r2SCAN": {"without_the_guest": {"neighbours_ang": "2 Ru at 2.526, 4 Ru at 2.610, 2 Ru at 2.617, 1 Ru at 2.623, 2 Ru at 2.704", "bader_charge_e": 0.0}, "neighbours_ang": "2 Ru at 2.552, 2 Ru at 2.639, 4 Ru at 2.668, 1 Ru at 2.677, 2 Ru at 2.729", "move_off_the_site_ang": 0.01, "bader_charge_e": 1.37, "segregation_on_the_coarser_mesh_eV": 0.169}}, {"height_ang": 0.0, "segregation_energy_eV": {"r2SCAN": -0.364, "PBEsol": -0.389, "RPBE": -0.344}, "r2SCAN": {"without_the_guest": {"neighbours_ang": "2 Ru at 2.617, 1 Ru at 2.623, 2 Ru at 2.704, 4 Ru at 2.726, 4 Ru at 2.886", "bader_charge_e": 0.0}, "neighbours_ang": "2 Ru at 2.645, 1 Ru at 2.656, 2 Ru at 2.735, 4 Ru at 2.763, 4 Ru at 2.906", "move_off_the_site_ang": 0.01, "bader_charge_e": 1.41, "segregation_on_the_coarser_mesh_eV": -0.389}}, {"height_ang": -1.89, "segregation_energy_eV": {"r2SCAN": -0.023}, "r2SCAN": {"without_the_guest": {"neighbours_ang": "3 Ru at 2.609, 1 Ru at 2.675, 2 Ru at 2.685, 2 Ru at 2.704, 2 Ru at 2.716, 2 Ru at 2.726", "bader_charge_e": -0.01}, "neighbours_ang": "1 Ru at 2.617, 2 Ru at 2.663, 1 Ru at 2.705, 2 Ru at 2.717, 2 Ru at 2.736, 2 Ru at 2.743, 2 Ru at 2.763", "move_off_the_site_ang": 0.04, "bader_charge_e": 1.39, "segregation_on_the_coarser_mesh_eV": -0.047}}, {"height_ang": -8.07, "segregation_energy_eV": {"r2SCAN": 0.031}, "r2SCAN": {"without_the_guest": {"neighbours_ang": "6 Ru at 2.642, 6 Ru at 2.705", "bader_charge_e": 0.0}, "neighbours_ang": "5 Ru at 2.676, 1 Ru at 2.682, 6 Ru at 2.737", "move_off_the_site_ang": 0.0, "bader_charge_e": 1.4, "segregation_on_the_coarser_mesh_eV": 0.027}}, {"height_ang": -8.41, "role": "the reference", "stands_at_eV": 0.0, "r2SCAN": {"without_the_guest": {"neighbours_ang": "6 Ru at 2.643, 4 Ru at 2.702, 2 Ru at 2.705", "bader_charge_e": 0.0}, "neighbours_ang": "5 Ru at 2.677, 1 Ru at 2.681, 4 Ru at 2.733, 2 Ru at 2.740", "move_off_the_site_ang": 0.0, "bader_charge_e": 1.4}}], "relaxation_volume_at_the_reference_from_the_cell's_pressure_r2SCAN_ang3": 4.2, "clean_fault_r2SCAN": {"energy_mJ_per_m2": 589, "expansion_along_the_normal_ang": 0.06, "volume_for_each_site_ang3": 13.55}, "perfect_crystal_r2SCAN": {"space_group": "P6_3/mmc (194)", "unstrained_cell_to_which_the_indices_refer": {"a_ang": 2.704, "b_ang": 2.704, "c_ang": 4.263, "alpha": 90.0, "beta": 90.0, "gamma": 120.0}, "bulk_modulus_at_fixed_shape_and_sites_GPa": 338}, "structures_r2SCAN": {"about": "The atoms are those nearest the guest, in Å from it, with z along the fault's normal.", "cell_ang": [[0.0, -9.727, 0.0], [9.465, 4.864, 0.0], [0.0, 0.0, 37.078]], "at_a_height_of_0.0_ang": ["Ta 0.000 0.000 0.000", "Ru 0.000 -1.091 -2.307", "Ru 0.000 -1.091 2.307", "Ru 1.370 -2.256 0.000", "Ru -1.370 -2.256 0.000", "Ru 1.390 1.224 -1.921", "Ru 1.390 1.224 1.921", "Ru -1.390 1.224 -1.921", "Ru -1.390 1.224 1.921", "Ru 0.000 2.677 0.000", "Ru 2.729 0.012 0.000", "Ru -2.729 0.012 0.000", "Ru 2.701 -1.076 -2.279", "Ru 2.701 -1.076 2.279", "Ru -2.701 -1.076 -2.279", "Ru -2.701 -1.076 2.279", "Ru -2.698 2.619 0.000", "Ru 2.698 2.619 0.000", "Ru 0.000 -3.654 -1.877", "Ru 0.000 -3.654 1.877", "Ru 1.355 0.041 -4.308", "Ru 1.355 0.041 4.308", "Ru -1.355 0.041 -4.308", "Ru -1.355 0.041 4.308", "Ru 0.000 2.294 -3.973", "Ru 0.000 2.294 3.973", "Ru -1.353 3.790 -2.279", "Ru -1.353 3.790 2.279", "Ru 1.353 3.790 -2.279", "Ru 1.353 3.790 2.279"], "at_the_reference": ["Ta 0.000 0.000 0.000", "Ru 1.371 2.270 0.347", "Ru -1.371 2.270 0.347", "Ru 0.000 -2.654 0.348", "Ru -1.370 -1.509 -1.739", "Ru 1.370 -1.509 -1.739", "Ru 0.000 1.133 2.430", "Ru -1.376 -1.132 2.072", "Ru 1.376 -1.132 2.072", "Ru 2.734 -0.003 0.009", "Ru -2.734 -0.003 0.009", "Ru 1.361 1.142 -2.086", "Ru -1.361 1.142 -2.086", "Ru -2.698 -2.609 0.339", "Ru 2.698 -2.609 0.339", "Ru 0.000 3.370 -1.710", "Ru 2.700 1.120 2.396", "Ru -2.700 1.120 2.396", "Ru 0.000 -0.368 -3.763", "Ru 0.000 3.729 2.043", "Ru 0.000 -3.726 -2.051", "Ru 1.354 -0.007 4.449", "Ru -1.354 -0.007 4.449", "Ru -1.355 -3.748 2.399", "Ru 1.355 -3.748 2.399", "Ru 4.059 2.251 0.345", "Ru -4.059 2.251 0.345", "Ru 2.702 3.379 -1.719", "Ru -2.702 3.379 -1.719", "Ru -2.704 -0.370 -3.772"]}, "notes_on_the_results": {"doubts": ["The two farthest sites differ by 0.031 eV, or 9% of the largest energy near the fault, so the reference is that uncertain."]}, "run_times": ["r²SCAN relaxation of the perfect crystal, in the DFT code (2 atoms): 19 s on 8 vCPUs (AMD EPYC).", "a search of a boundary's structures on the learned potential PET-MAD (36 atoms): 39 s on 16 vCPUs (Intel Xeon).", "r²SCAN relaxation of a fault, with single points of it and of the perfect crystal, in the DFT code (36 atoms): 875 s on 16 vCPUs (AMD EPYC).", "a search of a guest's sites and forms on the learned potential PET-MAD (252 atoms): 87 s on 16 vCPUs (AMD EPYC).", "r²SCAN runs of the wide cell without a guest, in the DFT code, 2 runs (252 atoms): 568 to 3,319 s each on 16 vCPUs (AMD EPYC, Intel Xeon).", "r²SCAN relaxation and single point of a guest at one site, in the DFT code, 5 runs (252 atoms): 3,416 to 7,666 s each on 32 vCPUs (AMD EPYC, AMD EPYC 9755, Intel Xeon).", "PBEsol search for the perfect crystal's volume, in the DFT code (2 atoms): 7 s on 8 vCPUs (AMD EPYC).", "PBEsol single points on r²SCAN's structures, in the DFT code, 3 runs (252 atoms): 2,037 to 4,281 s each on 32 vCPUs (AMD EPYC 9755, Intel Xeon).", "RPBE search for the perfect crystal's volume, in the DFT code (2 atoms): 9 s on 8 vCPUs (AMD EPYC).", "RPBE single points on r²SCAN's structures, in the DFT code, 3 runs (252 atoms): 2,868 to 4,247 s each on 32 vCPUs (AMD EPYC 9755)."]}